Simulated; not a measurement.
{"reaction": "Ru(C2H5)Cp(CO)2 + H → Ru(C2H4)Cp(CO)2 + H2", "what": "Abstraction in the gas: H takes H from C.", "abbreviations": {"Cp": "cyclopentadienyl, C5H5"}, "about": "One reaction of two uncharged molecules in the gas. The first is a precursor for atomic layer or chemical vapour deposition, a fragment of one or the product of its earlier exchanges, and the other a co-reactant, etchant, by-product or radical that it may meet. Such reactions run where doses overlap, and are only analogues of those on a surface. The reaction was listed by rule, so the same pair may react faster in another way, and its molecules may never have been made. Each is taken as a monomer, though some, such as BH3 and many of Al's, dimerise. Formulas show which atoms are joined, and no multiple bonds.", "method": {"program": "PySCF 2.15.1, in Gaussian basis sets with density fitting. Elements beyond Kr have scalar-relativistic core potentials, and lighter ones no relativity.", "search": "The learned potential OrbMol-v2 searched each molecule's shapes, conformers and spins. It sought the path from random guesses with the bonds half made, and by drawing the free molecules together, and followed each saddle down on both sides. Isomers of one complex are taken to interconvert freely.", "structures": "The lowest few forms of each molecule and the lowest path's saddles were relaxed in ωB97X-D3(BJ), in def2-TZVP with def2-SVP on C and H. So were that path's intermediates, and the reactants' complex and the deepest one where the potential binds them by over 34 kJ/mol, in one whole spin. That functional also gave the harmonic vibrations (by finite differences), the dipoles, the Mayer bond orders and the Hirshfeld charges, whose free atoms are spherical, spin-restricted Hartree–Fock ones.", "energies": "Single points on those structures in def2-TZVPD, with no counterpoise correction. ωB97M-V is the main method, and each molecule has the spin that is lowest in it. Open shells are unrestricted, and so is a singlet saddle, pair's complex or molecule with a partly filled d shell, where ωB97X-D3(BJ) finds that lower. Those states were tested for stability only in that functional, from which the others start. The d⁰ molecules of Cr, Ru and Os were tested too, unless a doubt says otherwise, but are taken as open shells only where all four functionals prefer that by 8 kJ/mol or more, since exact exchange favours it. Other singlet molecules are restricted and untested. r²SCAN has no exact exchange, and usually puts barriers too low. Spin–orbit coupling is left out, but for the levels of free O, OH and halogen atoms, which are from separate first-order PBE0 runs in our DFT code.", "thermal_terms": "Ideal gases at 1 bar, of rigid rotors with unscaled harmonic vibrations, each in one conformer. The entropy of modes under about 100 cm⁻¹ is damped by Grimme's formula. All the methods share these terms.", "rates": "Transition-state theory from the free reactants over each saddle, with Eckart's tunnelling. That is in series with their meeting, as hard spheres 5 Å across, and with the products' parting, by detailed balance with such a meeting (or for a single product, with its falling apart at kT/h). They're forward rates, in the limit of high pressure, with any complex in a steady state. An error of 10 kJ/mol changes one eightfold at 300 °C. The shared entropies' error can be tenfold too, and isn't in the spread."}, "known_errors": ["Against measurements on small molecules, ωB97M-V missed three of our five marks. Its reaction enthalpies are off by 7 kJ/mol on average (8%) in 27 cases with no transition metal, which passed, and by 20 (24%) in 14 with one, which missed. Its 16 rates of abstraction are off threefold on average, which passed. Its 12 other rates are off twentyfold, and their changes between like cases by 106%, which missed. The worst are its only two of transition metals: Ti(NMe2)4 with NH3 is ten million times too slow, for no known reason, and Fe(CO)4 with H2, which changes spin, 20,000 times too fast. Its 20 activation energies are off by 7 kJ/mol (42%), which missed. In that order CCSD(T), which lacks that Ti case, is off by 6%, 16%, elevenfold, eightfold and 21%. Four more cases have no calculated rate. Nearly all the rates are of silanes and germanes, and none is of Mo, W, Ru, Rh or Ir, nor of an exchange between centres, a silylation, an addition to an oxo or a transfer of O.", "In 47 random cases with a rate, most of them small, a separate search from other random starts gave one over ten times higher in 1 (2%), by 300,000 times, and over ten times lower in 2.", "DFT refines only the potential's lowest saddle for a stage, unless that fails. "], "molecules": {"Ru(C2H5)Cp(CO)2": {"spin": "singlet", "reacting_bonds": ["C–H 1.10 Å, order 0.97"], "charges_e": ["Ru +0.33", "C -0.14"], "dipole_D": 2.94, "symmetry_number": 1}, "H": {"spin": "doublet", "dipole_D": 0.0, "symmetry_number": 1}, "Ru(C2H4)Cp(CO)2": {"spin": "doublet", "charges_e": ["Ru +0.32"], "dipole_D": 2.75, "symmetry_number": 1}, "H2": {"spin": "singlet", "reacting_bonds": ["H–H 0.76 Å, order 1.00"], "dipole_D": 0.0, "symmetry_number": 2}}, "reaction_enthalpy_at_298_K_kJ_mol": {"ωB97M-V": -48.3, "PW6B95-D3(BJ)": -59.2, "PBE0-D3(BJ)": -47.6, "r²SCAN-D4": -69.3, "range": "21.7 kJ/mol, 39% of their mean size", "signs": "agree"}, "of_which_zero_point_kJ_mol": -12.6, "reaction_entropy_at_298_K_J_mol_K": 28.7, "ωB97M-V_reaction_free_energy_at_1_bar_kJ_mol": {"100 °C": -59.1, "200 °C": -62.3, "300 °C": -65.7, "400 °C": -69.2}, "paths": [{"whole_spin": "doublet", "tries": 224, "path": "The lowest found. A lower one may exist.", "stages": [{"saddle_between": "the reactants' complex and the products' complex, by descents on the potential, whose saddle is like this one", "imaginary_mode_cm-1": "1440i", "enthalpy_over_the_free_reactants_at_298_K_kJ_mol": {"ωB97M-V": 21.3, "PW6B95-D3(BJ)": 10.5, "PBE0-D3(BJ)": 6.8, "r²SCAN-D4": -10.5, "range": "31.8 kJ/mol, 259% of their mean size", "signs": "differ"}, "of_which_zero_point_kJ_mol": -6.9, "entropy_at_298_K_J_mol_K": -95.1, "parting": ["C–H 1.32 Å, order 0.53"], "forming": ["H–H 0.98 Å, order 0.46"], "charge_on_the_first_reactants_atoms_e": 0.06, "spin_on_them": 0.55, "structure_Å": "Ru 0.00 0.00 0.00; C -0.32 -2.10 -0.26; H 0.34 -2.51 -1.05; H -1.36 -2.21 -0.63; C -0.12 -2.86 1.01; H -0.80 -2.60 1.84; H -0.43 -4.13 0.81; H 0.92 -2.93 1.37; C -0.84 0.50 2.03; H -0.49 0.05 2.96; C -1.91 0.04 1.22; H -2.50 -0.86 1.39; C -2.05 0.92 0.11; H -2.80 0.84 -0.68; C -1.07 1.97 0.25; H -0.94 2.81 -0.42; C -0.33 1.71 1.43; H 0.48 2.33 1.82; C 0.35 0.07 -1.83; O 0.54 0.12 -2.96; C 1.79 -0.39 0.37; O 2.88 -0.62 0.63; H -0.66 -5.07 0.67"}], "lowest_complexes_found": [{"what": "the reactants' complex", "enthalpy_over_the_free_reactants_at_298_K_kJ_mol": {"ωB97M-V": 0.6, "PW6B95-D3(BJ)": -1.1, "PBE0-D3(BJ)": -1.2, "r²SCAN-D4": -1.6, "range": "2.2 kJ/mol, of values near zero", "signs": "too near zero to tell"}, "entropy_at_298_K_J_mol_K": -65.6, "parting": ["C–H 1.11 Å, order 0.96"], "forming": ["H–H 5.46 Å, order 0.00"], "charge_on_the_first_reactants_atoms_e": -0.02, "spin_on_them": 0.03}]}], "rates": {"°C": [100, 200, 300, 400], "log10_rate_constant_cm3_per_molecule_and_s": {"ωB97M-V": [-13.8, -13.2, -12.8, -12.4], "PW6B95-D3(BJ)": [-12.4, -12.1, -11.8, -11.6], "PBE0-D3(BJ)": [-11.9, -11.7, -11.5, -11.3], "r²SCAN-D4": [-9.9, -10.1, -10.1, -10.2], "range": [3.9, 3.1, 2.7, 2.2]}, "ωB97M-V_log10_chance_per_collision": [-5.1, -4.6, -4.2, -3.9], "ωB97M-V_limited_at_300_°C_by": "a saddle", "ωB97M-V_tunnelling_factor_at_the_highest_saddle": [3.8, 2.3, 1.8, 1.5]}, "run_times": ["search over shapes, conformers and spins, with the learned potential OrbMol-v2, 3 runs (2 to 22 atoms): 12 to 219 s each on 4 vCPUs (AMD EPYC, Intel Xeon).", "ωB97X-D3(BJ) relaxations and vibrations, and single points in four functionals, in PySCF, 2 runs (21 to 22 atoms): 4,046 to 11,334 s each on 8 vCPUs (AMD EPYC, Intel Xeon).", "ωB97X-D3(BJ) relaxations and vibrations, and single points in four functionals, in PySCF, 2 runs (1 to 2 atoms): 3 to 8 s each on 4 vCPUs (AMD EPYC).", "search for a reaction's path, with the learned potential OrbMol-v2, 2 runs (23 atoms): 410 to 763 s each on 16 vCPUs (AMD EPYC, Intel Xeon).", "ωB97X-D3(BJ) saddle search and vibrations, and single points in four functionals, in PySCF (23 atoms): 3,749 s on 8 vCPUs (AMD EPYC).", "ωB97X-D3(BJ) relaxation of a complex, its vibrations, and single points in four functionals, in PySCF (23 atoms): 5,698 s on 8 vCPUs (AMD EPYC)."]}